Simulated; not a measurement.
{"film": "amorphous In–Ga oxide (In:Ga = 2:1)", "defect": "an oxygen vacancy", "series": "Oxygen vacancies in amorphous In–Ga oxide (In:Ga = 2:1), from site to site", "method": "Plane-wave PAW DFT in our DFT code, at the one k-point (¼, ¼, ¼) and at the film's own fixed lattice. r²SCAN found the structures, with the middle of a smooth cutoff at 330 eV in the searches and then at 540 eV. HSE06, DD-PBE0 and HISS are single points at those structures, at 510 eV. DD-PBE0 has 1/ε∞ = 0.259 of exact exchange, by the film's calculated ε∞, and HISS is a double range-separated hybrid. An even number of electrons was relaxed without spin, and then tested for a lower magnetic state in r²SCAN, but in the hybrids only at saddles with a narrow gap. \"HSE06, relaxed\" is no single point, but has each structure converged again in HSE06. At each charge DFT relaxed starting structures about the site, and for a full shell that stayed there a learned potential proposed more. The lowest form at the site was taken, which needn't be the lowest in the cell. Where hops were searched, it then settled, step by step, into any lower minimum that it reaches with its electrons kept, either over less than 0.2 eV or, if that minimum is no hop away, by a way no higher than its lowest hop. Values are for the settled form unless they say otherwise. A vacancy lies at that O site of the perfect film which is left over when all O are matched to those by the least movement, so it can move while trapped electrons stay on some of the same metals. An ionised one often settles at another site, and its main level then includes that move. Annealing, which wasn't done, would let an ionised one find lower sites and the glass close up further about it, and so raise its levels. A hop moves an O or H by over 1.5 Å to another site, or changes what an H is bonded to. It keeps any trapped electrons at every minimum and saddle on its way, and in r²SCAN has a barrier back of at least 0.15 eV. Its barrier is r²SCAN's highest saddle over the start, with no zero-point energy or correction for images. Where it has several, those within 0.1 eV of that one were tested too, and some lower ones, as where its prefactor is large. Its rate adds the waiting time over any of them that lengthens the wait by a quarter or more in some method. An untested one may still be the slowest. A rate is along that one way, and counts no time in any minimum but the start. A hop's end may fall further. A single hop may be undone, so these aren't the activation energies of diffusion. Climbing-image nudged elastic bands (NEBs) ran towards the likeliest neighbouring minima. A saddle was sought at each hump, and any that converged was relaxed down both sides, until saddles, or NEBs with no hump, joined the two ends, or a few rounds had run. The lowest hops found are given, with each sort of end in turn. Rates are from harmonic transition-state theory with quantum modes and no thermal expansion, times Skodje and Truhlar's tunnelling factor for a parabolic barrier. A prefactor is one saddle's rate divided by exp(−barrier/kT), so it includes the zero-point energy, which the barrier leaves out. Every method's rate has r²SCAN's prefactor, in which any other mode within 15 cm⁻¹ of zero counts as 15. The modes are the whole cell's, at the lower cutoff. Structures and charges are r²SCAN's. In, Ga and Zn count as bonded to O within 2.65, 2.35 and 2.5 Å, and to H within 2.45, 2.2 and 2.25. A bond to O is broken or made if it passes that by 0.15 Å on both sides. Coordinates are in Å from the O, the vacant site, the H or the middle of two H.", "film's_making": "The film is modelled by 8 cubic, periodic and stoichiometric cells of 180 atoms, with no surface and no hydrogen of their own. A learned potential cooled each from a melt, at 10 K/ps from 1,900 to 700 K, at no pressure. r²SCAN relaxed the cells to zero pressure, though a cube keeps a shear stress of about 1 GPa, and aged them: it put a vacancy (neutral, and +2) or a proton at each O, or a hydride beside each metal atom, relaxed, undid that and relaxed again, and kept any form that was over 0.04 eV lower with no O–O or metal–metal bond. A wider search can still find lower ones. A sputtered or ALD film isn't made so, and its structure may differ.", "known_errors": "At 34 sites r²SCAN's search was repeated with twice the effort and another seed. Of their 50 lowest barriers, 37 stayed within 0.05 eV. The rest moved by a median of 24%, and three several-fold, mostly as the defect began in another form. At the full cutoff and with opposite finite differences, 12 hops' r²SCAN prefactors moved by 0.08 of a decade (root mean square; 20%), but the harmonic approximation itself wasn't tested. Converged again in cells eight times as large, in r²SCAN at the lower cutoff, 61 barriers moved by 0.10 eV (root mean square; 12% of their mean), and most where the defect rearranges the film widely. Nine more had saddles whose filled level lay over r²SCAN's conduction edge or within 0.3 eV of it, and at least four of those ionised. Even with their electrons kept at the defect, the nine fell by 25% on average (17% in HSE06 at those structures), and two by over 75%. At the same structures, 31 r²SCAN barriers differed in VASP by 0.05 eV (root mean square; 6%). Against the RPA at the same structures, 36 barriers of defects with H were on average 12% lower in r²SCAN, and 7 to 8% in HSE06 and DD-PBE0, while HISS's scattered by 12%. For 24 of bare vacancies, the root mean square difference was 5% in HSE06 and DD-PBE0, 10% in r²SCAN and 14% in HISS. ", "lab_check": "We found no measured barrier or rate that is known to be this defect's, so these values are unchecked. Models of films' anneals and transistors' drift that were built on like calculations have missed their tests against measurements.", "cell": {"atoms": "In48 Ga24 O108", "side_Å": 13.19, "film's_density_g/cm³": 6.44}, "site": "cell 4, site 86 (In2Ga2), an O that was chosen at random, apart from its cell's others", "charges": [{"charge": "+2", "start": {"vacant_O_site_in_the_perfect_film,_which_isn't_the_chosen_one": {"its_metals_(and_how_many_O_each_has)": "Ga at 1.85 Å (5 O), In at 2.11 Å (5 O), In at 2.12 Å (7 O)", "Bader_charge_e": -1.3, "electron's_potential_energy_over_the_mean_at_O_eV": 0.55}}, "search": "20 relaxations at neighbouring places, 30 NEBs and 39 saddles, after pooling with another search in this cell", "hops": [{"hop": "the vacancy moves", "saddles_on_the_way": 5, "at_the_highest": "a rearrangement on the way", "film's_change": {"furthest_move": "O by 2.25 Å", "move_over_0.5_Å": "10 O, 1 Ga and 3 In", "bonds_broken": "8 In–O and 4 Ga–O", "bonds_made": "7 In–O and 6 Ga–O"}, "saddle": {"its_unstable_mode_moves_most": "O", "moving_O's_metals": "Ga at 1.82 Å (4 O), In at 2.19 Å (6 O), In at 2.62 Å (6 O)", "atoms_within_3.5_Å_of_the_moving_O_xyz": "O 0.00 0.00 0.00; Ga -0.16 0.16 -1.81; In 0.10 -1.72 1.35; In 2.39 0.63 0.87; In -2.42 0.81 0.76; O -1.52 -0.42 2.23; O 1.06 2.15 1.51; O -0.24 -1.62 -2.47; O 1.28 -0.36 2.70; O 1.28 -2.79 -0.15; O 1.00 1.36 -2.64; O -2.15 2.18 -0.74; In -0.07 1.26 3.15; O -1.59 0.51 -3.01", "imaginary_wavenumber_cm⁻¹": 114}, "end": {"metals_about_the_emptied_site": "In2Ga"}, "end_over_the_start_eV": {"r²SCAN": 0.59, "HSE06": 0.46, "DD-PBE0": 0.46, "HISS": 0.48, "HSE06, relaxed": 0.47}, "barrier_eV": {"r²SCAN": 0.9, "HSE06": 0.99, "DD-PBE0": 1.01, "HISS": 1.24, "HSE06, relaxed": 0.96}, "barrier's_range_across_methods": {"eV": 0.33, "percent_of_their_mean": 33}, "zero-point_change_eV": -0.05, "other_saddles_that_slow_it": [{"over_r²SCAN's_highest_eV": {"r²SCAN": -0.06, "HSE06": -0.09, "DD-PBE0": -0.1, "HISS": -0.15}, "imaginary_wavenumber_cm⁻¹": 44, "zero-point_change_eV": -0.04, "prefactor_THz": {"100 °C": 19.0, "250 °C": 17.0, "400 °C": 16.0}}], "rates": {"100 °C": {"prefactor_THz": 23.0, "log10_of_the_rate_per_second": {"r²SCAN": 1.1, "HSE06": -0.1, "DD-PBE0": -0.3, "HISS": -3.4, "HSE06, relaxed": 0.3}, "range_in_decades": 4.4}, "250 °C": {"prefactor_THz": 19.0, "log10_of_the_rate_per_second": {"r²SCAN": 4.5, "HSE06": 3.6, "DD-PBE0": 3.5, "HISS": 1.3, "HSE06, relaxed": 3.9}, "range_in_decades": 3.1}, "400 °C": {"prefactor_THz": 17.0, "log10_of_the_rate_per_second": {"r²SCAN": 6.3, "HSE06": 5.7, "DD-PBE0": 5.6, "HISS": 3.9, "HSE06, relaxed": 5.9}, "range_in_decades": 2.4}}, "notes": ["Its rates count the other saddle given too, while the barrier and the prefactor beside them are those of r²SCAN's highest alone. A height over it is from single points at both saddles, as the search left them, with spin tested only at a narrow gap. Relaxed HSE06 takes HSE06's."]}, {"hop": "the vacancy moves", "saddles_on_the_way": 1, "film's_change": {"furthest_move": "O by 1.98 Å", "move_over_0.5_Å": "4 O, 1 Ga and 1 In", "bonds_broken": "4 In–O and 1 Ga–O", "bonds_made": "2 In–O and 2 Ga–O"}, "saddle": {"its_unstable_mode_moves_most": "O", "moving_O's_metals": "In at 1.97 Å (5 O), In at 2.04 Å (5 O)", "atoms_within_3.5_Å_of_the_moving_O_xyz": "O 0.00 0.00 0.00; In 0.14 0.35 -1.93; In -1.35 -0.79 1.30; O 1.82 1.91 -0.50; O -1.37 1.15 2.08; Ga 2.60 -1.17 -0.69; In 0.28 2.78 0.90; O 1.63 -1.18 -2.29; O 0.17 -1.21 2.80; O -1.51 -2.64 0.39; O 1.50 1.79 2.36; O -1.23 -1.27 -2.83; O 3.22 -0.32 0.94; O -1.32 1.68 -2.77", "imaginary_wavenumber_cm⁻¹": 118}, "end": {"metals_about_the_emptied_site": "In3Ga"}, "end_over_the_start_eV": {"r²SCAN": 0.51, "HSE06": 0.51, "DD-PBE0": 0.52, "HISS": 0.61}, "barrier_eV": {"r²SCAN": 0.91, "HSE06": 0.9, "DD-PBE0": 0.91, "HISS": 0.96, "HSE06, relaxed": 0.9}, "barrier's_range_across_methods": {"eV": 0.06, "percent_of_their_mean": 7}, "zero-point_change_eV": -0.01, "rates": {"100 °C": {"prefactor_THz": 3.2, "log10_of_the_rate_per_second": {"r²SCAN": 0.3, "HSE06": 0.4, "DD-PBE0": 0.2, "HISS": -0.5, "HSE06, relaxed": 0.3}, "range_in_decades": 0.9}, "250 °C": {"prefactor_THz": 3.2, "log10_of_the_rate_per_second": {"r²SCAN": 3.8, "HSE06": 3.8, "DD-PBE0": 3.8, "HISS": 3.2, "HSE06, relaxed": 3.8}, "range_in_decades": 0.6}, "400 °C": {"prefactor_THz": 3.2, "log10_of_the_rate_per_second": {"r²SCAN": 5.7, "HSE06": 5.8, "DD-PBE0": 5.7, "HISS": 5.3, "HSE06, relaxed": 5.8}, "range_in_decades": 0.5}}, "notes": ["At the end, relaxing in HSE06 led to another structure, with a move of 0.6 Å, so that has no value."]}, {"hop": "the vacancy moves", "saddles_on_the_way": 5, "at_the_highest": "a rearrangement on the way", "film's_change": {"furthest_move": "O by 1.82 Å", "move_over_0.5_Å": "14 O, 6 In and 1 Ga", "bonds_broken": "12 In–O and 4 Ga–O", "bonds_made": "7 In–O and 5 Ga–O"}, "saddle": {"its_unstable_mode_moves_most": "In", "moving_O's_metals": "Ga at 1.87 Å (5 O), In at 2.10 Å (6 O)", "atoms_within_3.5_Å_of_the_moving_O_xyz": "O 0.00 0.00 0.00; Ga 1.25 -1.30 -0.48; In -1.16 0.00 -1.75; Ga 1.78 0.97 1.25; O 2.22 -0.81 1.28; O 0.30 -1.58 -2.34; In -2.43 -0.82 1.23; O 0.33 1.50 2.43; O 2.47 1.51 -0.40; O -2.91 0.33 -0.50; O 0.96 -2.84 0.44; In -0.97 2.80 1.33; O 0.27 1.07 -3.08; O -1.05 -1.37 2.85; O 2.84 -1.10 -1.45; In 0.98 -2.03 2.55; O -1.73 2.96 -0.60; O -2.48 1.01 2.25", "imaginary_wavenumber_cm⁻¹": 84}, "end": {"metals_about_the_emptied_site": "In3Ga"}, "end_over_the_start_eV": {"r²SCAN": 0.89, "HSE06": 0.72, "DD-PBE0": 0.72, "HISS": 0.72, "HSE06, relaxed": 0.71}, "barrier_eV": {"r²SCAN": 1.09, "HSE06": 0.99, "DD-PBE0": 1.0, "HISS": 1.11, "HSE06, relaxed": 0.97}, "barrier's_range_across_methods": {"eV": 0.14, "percent_of_their_mean": 13}, "zero-point_change_eV": 0.0, "other_saddles_that_slow_it": [{"over_r²SCAN's_highest_eV": {"r²SCAN": -0.18, "HSE06": 0.01, "DD-PBE0": 0.01, "HISS": 0.13}, "imaginary_wavenumber_cm⁻¹": 114, "zero-point_change_eV": -0.05, "prefactor_THz": {"100 °C": 23.0, "250 °C": 19.0, "400 °C": 17.0}}], "rates": {"100 °C": {"prefactor_THz": 2.9, "log10_of_the_rate_per_second": {"r²SCAN": -2.2, "HSE06": -1.0, "DD-PBE0": -1.1, "HISS": -3.4, "HSE06, relaxed": -0.7}, "range_in_decades": 2.7}, "250 °C": {"prefactor_THz": 2.9, "log10_of_the_rate_per_second": {"r²SCAN": 2.0, "HSE06": 2.9, "DD-PBE0": 2.7, "HISS": 1.2, "HSE06, relaxed": 3.0}, "range_in_decades": 1.8}, "400 °C": {"prefactor_THz": 2.8, "log10_of_the_rate_per_second": {"r²SCAN": 4.3, "HSE06": 5.0, "DD-PBE0": 4.9, "HISS": 3.7, "HSE06, relaxed": 5.1}, "range_in_decades": 1.4}}, "notes": ["Its rates count the other saddle given too, while the barrier and the prefactor beside them are those of r²SCAN's highest alone. A height over it is from single points at both saddles, as the search left them, with spin tested only at a narrow gap. Relaxed HSE06 takes HSE06's."]}]}, {"charge": "0", "start": {"vacant_O_site_in_the_perfect_film": {"its_metals_(and_how_many_O_each_has)": "Ga at 1.85 Å (5 O), Ga at 2.05 Å (5 O), In at 2.18 Å (6 O), In at 2.29 Å (7 O)", "Bader_charge_e": -1.31, "electron's_potential_energy_over_the_mean_at_O_eV": -0.32}, "trapped_electrons": {"of_the_highest_filled_level": "Ga with 4 O has 24% (and gains 0.78 e), In with 5 O has 10% (and gains 0.28 e)", "closest_of_those_metals": "Ga–In at 3.14 Å, against 3.58 in the perfect film"}}, "search": "13 relaxations at neighbouring places, 10 NEBs and 12 saddles", "ionising": "It can give electrons to the conduction band. In r²SCAN the lowest such way found has its top 0.21 eV over the start. That is only an upper bound, and has no rate, since the band lies well over its true edge at this k-point.", "hops": "None with a converged saddle and its electrons trapped all the way was found within about 3.5 eV, which doesn't show that there is none."}], "note_on_the_runs": "A run of rough relaxations has up to four, with the time of all and the steps of the longest.", "run_times": ["rough r²SCAN relaxations of a search, in our DFT code, 11 runs (179 atoms): 51 to 472 s each on 8 vCPUs (AMD EPYC).", "rough r²SCAN bands, with their saddles and descents, in our DFT code, 40 runs (179 atoms): 139 to 1,609 s each on 8 vCPUs (AMD EPYC, AMD EPYC 9755).", "a rough r²SCAN saddle and its descents, in our DFT code, 7 runs (179 atoms): 394 to 624 s each on 4 vCPUs (AMD EPYC 9755).", "r²SCAN saddle search and single point, in our DFT code, 4 runs (179 atoms): 295 to 725 s each on 8 vCPUs (AMD EPYC, AMD EPYC 9755).", "single points in HSE06, DD-PBE0, HISS, with the search for lower states, in our DFT code, 5 runs (179 atoms): 39 to 50 s each on one H100.", "HSE06 saddle search and single point, in our DFT code, 3 runs (179 atoms): 30 to 42 s each on one H100.", "r²SCAN relaxation and single point, in our DFT code, 3 runs (179 atoms): 170 to 211 s each on 8 vCPUs (AMD EPYC).", "HSE06 relaxation and single point, in our DFT code, 2 runs (179 atoms): 23 to 24 s each on one H100.", "the whole cell's rough r²SCAN force constants, by finite differences, in our DFT code, 5 runs (179 atoms): 200 to 221 s each on one H100.", "single points in HSE06, DD-PBE0, HISS, with the search for lower states, in our DFT code (179 atoms): 74 s on one H200.", "HSE06 relaxation and single point, in our DFT code (179 atoms): 20 s on one H200.", "single points in r²SCAN, HSE06, DD-PBE0, HISS, with the search for lower states, in our DFT code, 3 runs (179 atoms): 44 to 63 s each on one H100."]}